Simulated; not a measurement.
{"material": "P6₃/mmc Hf(10-11) on P2₁/c As₂Se₃(010)", "family": "metals on semiconductors and insulators", "design": {"substrate": "As2Se3", "film": "Hf", "fit": 1}, "method": "One abrupt interface between two stoichiometric slabs in vacuum, at 0 K, with the film strained to the substrate. Each crystal was relaxed beforehand in r²SCAN+rVV10 in VASP. The learned potential PET-MAD ranked its faces and endings, and with D3 chose the arrangement, and but for a ferromagnet set the film's thinning and inner displacements and each slab's far face, which DFT holds as they are. r²SCAN+rVV10 in our DFT code (PAW, 480 eV, dipole correction) relaxed up to 6 Å on each side of the interface, and the same atoms of each slab alone, for up to three pairs of endings. The values are those of the pair with the highest work of separation less what its two cuts cost in the potential. Band edges are those of the unstrained bulk crystals in HSE06, plus any spin–orbit shift from r²SCAN in VASP, lined up by the atoms' potentials in each slab's middle, and followed to the interface along any field there.", "check_against_measurements": {"summary": "The barriers were compared with published measurements on 249 pairs, whatever face was measured and with a pair's two barriers related by its measured gap, and were 0.45 eV off for electrons and 0.53 for holes (root mean square), with the largest misses on wide gaps. Their differences between two substrates under one metal beat predicting none, though for electrons only narrowly without the gaps of over 5 eV, but those between two metals on one substrate didn't: they were 0.44 eV off against 0.38, though 70% of those measured at 0.2 eV or more had the right sign. The works were compared with those of 62 pairs, mostly from liquid drops on ceramics or glass and then raised by 28% (the median by which the solid metals' calculated surface energies exceed their liquids' measured surface tensions), and were 0.76 J/m² too high on average, most of all on nitrides, SiC and diamond, and their differences were worse than predicting none (1.04 against 0.54 J/m²). The dipole is unchecked. Where two metals' barriers were calculated to differ by 0.65 eV or more, the measured difference was typically a third of that, so a ranking of metals is the calculation's, and may not hold in real contacts. The 25 electron barriers that were calculated at 0.6 eV or less, with 1.5 eV or more for holes, were 0.5 eV too low on average. About a fifth of the library was added after this comparison: most of its magnets, ordered alloys and semimetals, every crystal of over 24 atoms, and those with Pr, Nd or a noble gas. Eleven electron barriers with those metals, seven of them Cr's, were then 0.77 eV off, or 0.43 without Cr on BN, which was 2.2 eV too low. Three more were stopped unfinished.", "properties": {"electron barrier": {"bar": "missed, with an error in a change of substrate of 0.63 eV, against a bar of 0.40 and 1.31 for predicting no change", "least_change_taken_as_resolved": "0.65 eV"}, "hole barrier": {"bar": "missed, with an error in a change of substrate of 0.80 eV, against a bar of 0.40 and 1.71 for predicting no change", "least_change_taken_as_resolved": "0.8 eV"}}, "failed": {"a barrier's change between two metals on one substrate": "an error of 0.44 eV, against a bar of 0.40 and 0.38 for predicting no change", "work of separation": "an error in a change of 1.04 J/m², against a bar of 0.45 and 0.54 for predicting no change"}}, "warnings": ["Nothing tests whether the two crystals would react, or whether this interface could be grown. Other faces, endings or oxygen contents can give very different values."], "caution": "Some of these results are doubtful; see the notes after them.", "substrate": {"formula": "As2Se3", "space_group": "P2_1/c", "lattice_lengths_A": [4.306, 9.982, 12.828], "face": "(010)", "cells_in_the_ending": 1, "outer_planes_before_relaxing": "Se₂, As₂Se at 1.0 Å, As₂Se at 2.2 Å, Se₂ at 3.0 Å", "hse06_gap_eV": 1.96, "spin_orbit_coupling_included": true, "bare_ionisation_energy_eV": 5.66, "bare_electron_affinity_eV": 3.69}, "film": {"formula": "Hf", "space_group": "P6_3/mmc", "lattice_lengths_A": [3.183, 3.183, 5.022], "face": "(10-11)", "cells_in_the_ending": 1, "outer_planes_before_relaxing": "Hf, Hf at 0.4 Å, Hf at 2.4 Å, Hf at 2.8 Å", "bare_work_function_eV": 4.21}, "fit": "9 cells of Hf(10-11) on 3 of As₂Se₃(010), with [5-72-3] along [101], in 156.6 Å² and 240 atoms; the film is strained by −0.9% and −3.7% in the plane and +1.9% along its normal", "values": {"electron_barrier_eV": 1.22, "hole_barrier_eV": 0.75, "work_of_separation_J_per_m2": 3.22, "shortest_distance_across_A": 2.57, "interface_dipole_eV": -0.7}, "standard_errors": {}, "definitions": {"electron_barrier_eV": "The substrate's conduction edge less the Fermi level.", "hole_barrier_eV": "The Fermi level less the substrate's valence edge.", "work_of_separation_J_per_m2": "The energy to part the interface into two relaxed slabs, with the film still strained.", "shortest_distance_across_A": "The shortest distance between an atom of the substrate and one of the film.", "interface_dipole_eV": "How far joining raises the film's levels against the substrate's, from where a common vacuum level puts them."}, "search": ["the learned potential PET-MAD, with D3's dispersion, relaxed 32 placings, and has a work of separation of 3.30 J/m² for this one", "As₂Se₃ ends, before relaxing and in one cell of its face, in Se₂, As₂Se at 1.0 Å, As₂Se at 2.2 Å, Se₂ at 3.0 Å", "Hf ends, before relaxing and in one cell of its face, in Hf, Hf at 0.4 Å, Hf at 2.4 Å, Hf at 2.8 Å"], "other_endings": [], "bonding": "shortest distance across 2.57 Å (Hf–Se, the film's atom first); contacts within 1.17 times their covalent radii and 0.7 Å of both atoms' shortest: Hf–Se 20.4 per nm² at 2.57–3.14 Å, Hf–As 8.9 per nm² at 2.60–3.02 Å", "structure": {"cell_A": [[-0.109, 12.122, 0.0], [-12.919, 0.0, 0.0], [0.0, 0.0, 50.4]], "symbols": "Se Se As As Se Se As As Se Se Se Se As As Se Se As As Se Se Se Se As As Se Se As As Se Se Se Se As As Se Se As As Se Se Se Se As As Se Se As As Se Se Se Se As As Se Se As As Se Se Se Se As As Se Se As As Se Se Se Se As As Se Se As As Se Se Se Se As As Se Se As As Se Se Se Se As As Se Se As As Se Se Se Se As As Se Se As As Se Se Se Se As As Se Se As As Se Se Se Se As As Se Se As As Se Se Se Se As As Se Se As As Se Se Se Se As As Se Se As As Se Se Hf Hf Hf Hf Hf Hf Hf Hf Hf Hf Hf Hf Hf Hf Hf Hf Hf Hf Hf Hf Hf Hf Hf Hf Hf Hf Hf Hf Hf Hf Hf Hf Hf Hf Hf Hf Hf Hf Hf Hf Hf Hf Hf Hf Hf Hf Hf Hf Hf Hf Hf Hf Hf Hf Hf Hf Hf Hf Hf Hf Hf Hf Hf Hf Hf Hf Hf Hf Hf Hf Hf Hf Hf Hf Hf Hf Hf Hf Hf Hf Hf Hf Hf Hf Hf Hf Hf Hf Hf Hf", "substrate_atoms": 150, "positions_from_the_learned_potential_A": [[-6.3, 10.37, 7.4], [-6.23, 4.96, 7.56], [-4.76, 12.05, 8.25], [-4.67, 3.3, 8.39], [-8.28, 7.64, 8.45], [-6.08, 1.57, 9.39], [-6.87, 9.35, 9.48], [-6.87, 6.02, 9.6], [-8.44, 11.0, 10.31], [-8.4, 4.33, 10.48], [-4.49, 7.92, 12.38], [-4.44, 1.18, 12.67], [-6.0, 6.2, 13.23], [-6.0, 2.86, 13.45], [-6.81, 10.65, 13.5], [-4.6, 4.59, 14.46], [-8.21, 8.92, 14.5], [-8.1, 0.13, 14.72], [-6.64, 7.25, 15.28], [-6.59, 1.86, 15.57], [-6.44, 10.26, 17.37], [-6.39, 4.88, 17.66], [-4.93, 11.99, 18.22], [-4.82, 3.2, 18.44], [-8.43, 7.53, 18.49], [-6.22, 1.47, 19.45], [-7.02, 9.26, 19.49], [-7.03, 5.93, 19.71], [-8.59, 10.94, 20.27], [-8.54, 4.2, 20.56], [-4.49, 7.92, 22.37], [-4.44, 1.18, 22.65], [-6.0, 6.2, 23.21], [-6.0, 2.86, 23.43], [-6.81, 10.65, 23.48], [-4.6, 4.59, 24.44], [-8.21, 8.92, 24.48], [-8.1, 0.13, 24.7], [-6.64, 7.25, 25.27], [-6.59, 1.86, 25.55], [-7.93, 10.5, 27.8], [-6.63, 4.78, 27.94], [-5.63, 11.11, 28.3], [-4.86, 3.46, 28.78], [-10.13, 7.7, 28.81], [-6.95, 1.61, 31.28], [-9.92, 8.12, 31.14], [-6.5, 7.9, 30.62], [-9.33, 11.53, 31.37], [-8.29, 5.0, 31.12], [-1.99, 10.37, 7.4], [-1.93, 4.96, 7.56], [-0.45, 12.05, 8.25], [-0.37, 3.3, 8.39], [-3.98, 7.64, 8.45], [-1.77, 1.57, 9.39], [-2.56, 9.35, 9.48], [-2.56, 6.02, 9.6], [-4.14, 11.0, 10.31], [-4.09, 4.33, 10.48], [-0.18, 7.92, 12.38], [-0.13, 1.18, 12.67], [-1.69, 6.2, 13.23], [-1.7, 2.86, 13.45], [-2.5, 10.65, 13.5], [-0.29, 4.59, 14.46], [-3.91, 8.92, 14.5], [-3.79, 0.13, 14.72], [-2.34, 7.25, 15.28], [-2.28, 1.86, 15.57], [-2.13, 10.26, 17.37], [-2.08, 4.88, 17.66], [-0.63, 11.99, 18.22], [-0.51, 3.2, 18.44], [-4.12, 7.53, 18.49], [-1.91, 1.47, 19.45], [-2.72, 9.26, 19.49], [-2.72, 5.93, 19.71], [-4.29, 10.94, 20.27], [-4.23, 4.2, 20.56], [-0.18, 7.92, 22.37], [-0.13, 1.18, 22.65], [-1.69, 6.2, 23.21], [-1.7, 2.86, 23.43], [-2.5, 10.65, 23.48], [-0.29, 4.59, 24.44], [-3.91, 8.92, 24.48], [-3.79, 0.13, 24.7], [-2.34, 7.25, 25.27], [-2.28, 1.86, 25.55], [-1.8, 11.21, 27.67], [-3.36, 5.14, 28.01], [-0.11, 0.34, 28.56], [-1.28, 4.08, 28.31], [-4.71, 9.23, 27.61], [-3.24, 0.86, 31.26], [-2.61, 9.1, 30.51], [-4.14, 7.2, 30.89], [-5.98, 10.28, 30.99], [-4.73, 4.02, 31.33], [-10.61, 10.37, 7.4], [-10.54, 4.96, 7.56], [-9.07, 12.05, 8.25], [-8.98, 3.3, 8.39], [-12.59, 7.64, 8.45], [-10.39, 1.57, 9.39], [-11.17, 9.35, 9.48], [-11.17, 6.02, 9.6], [-12.75, 11.0, 10.31], [-12.7, 4.33, 10.48], [-8.8, 7.92, 12.38], [-8.74, 1.18, 12.67], [-10.3, 6.2, 13.23], [-10.31, 2.86, 13.45], [-11.11, 10.65, 13.5], [-8.91, 4.59, 14.46], [-12.52, 8.92, 14.5], [-12.4, 0.13, 14.72], [-10.95, 7.25, 15.28], [-10.89, 1.86, 15.57], [-10.75, 10.26, 17.37], [-10.69, 4.88, 17.66], [-9.24, 11.99, 18.22], [-9.12, 3.2, 18.44], [-12.74, 7.53, 18.49], [-10.53, 1.47, 19.45], [-11.33, 9.26, 19.49], [-11.34, 5.93, 19.71], [-12.9, 10.94, 20.27], [-12.85, 4.2, 20.56], [-8.8, 7.92, 22.37], [-8.74, 1.18, 22.65], [-10.3, 6.2, 23.21], [-10.31, 2.86, 23.43], [-11.11, 10.65, 23.48], [-8.91, 4.59, 24.44], [-12.52, 8.92, 24.48], [-12.4, 0.13, 24.7], [-10.95, 7.25, 25.27], [-10.89, 1.86, 25.55], [-11.24, 11.06, 27.92], [-10.2, 4.33, 27.73], [-9.21, 0.05, 28.74], [-8.38, 3.48, 28.97], [-0.24, 6.17, 28.06], [-10.62, 2.54, 31.31], [-0.65, 7.82, 31.25], [-11.24, 5.7, 29.44], [-0.22, 11.55, 31.15], [-1.17, 3.89, 31.01], [-6.91, 9.64, 43.0], [-9.62, 8.18, 42.7], [-7.32, 7.67, 40.7], [-9.97, 6.24, 40.3], [-9.2, 8.4, 38.16], [-6.12, 8.31, 37.83], [-9.65, 6.47, 35.58], [-7.96, 9.03, 35.29], [-5.72, 8.46, 33.19], [-8.24, 7.04, 32.82], [-12.64, 8.29, 43.0], [-2.43, 6.83, 42.7], [-0.13, 6.33, 40.7], [-2.79, 4.89, 40.3], [-2.01, 7.05, 38.16], [-11.85, 6.97, 37.83], [-2.42, 5.08, 35.64], [-0.79, 7.67, 35.46], [-11.51, 7.15, 33.12], [-1.19, 5.73, 32.89], [-5.45, 6.94, 43.0], [-8.16, 5.48, 42.7], [-5.86, 4.98, 40.7], [-8.51, 3.55, 40.3], [-7.74, 5.7, 38.16], [-4.66, 5.62, 37.83], [-8.2, 3.71, 35.65], [-6.58, 6.27, 35.26], [-4.29, 5.83, 33.27], [-6.76, 4.0, 32.96], [-11.18, 5.6, 43.0], [-0.97, 4.14, 42.7], [-11.59, 3.63, 40.7], [-1.33, 2.2, 40.3], [-0.55, 4.36, 38.16], [-10.39, 4.27, 37.83], [-1.01, 2.42, 35.66], [-12.25, 4.99, 35.27], [-9.96, 4.46, 33.19], [-12.61, 2.96, 32.98], [-3.99, 4.25, 43.0], [-6.7, 2.79, 42.7], [-4.4, 2.28, 40.7], [-7.06, 0.85, 40.3], [-6.28, 3.01, 38.16], [-3.2, 2.92, 37.83], [-6.73, 1.06, 35.65], [-5.04, 3.62, 35.39], [-2.89, 3.16, 33.02], [-5.17, 1.29, 33.07], [-9.72, 2.9, 43.0], [-12.43, 1.44, 42.7], [-10.13, 0.94, 40.7], [-12.89, 11.63, 40.3], [-12.01, 1.66, 38.16], [-8.93, 1.58, 37.83], [-12.56, 11.79, 35.61], [-10.84, 2.29, 35.44], [-8.72, 1.73, 33.21], [-11.26, 0.27, 32.79], [-2.53, 1.55, 43.0], [-5.24, 0.1, 42.7], [-3.05, 11.71, 40.7], [-5.7, 10.28, 40.3], [-4.82, 0.32, 38.16], [-1.74, 0.23, 37.83], [-5.34, 10.53, 35.52], [-3.6, 0.98, 35.51], [-1.47, 0.45, 33.27], [-3.95, 10.79, 32.63], [-8.26, 0.21, 43.0], [-11.08, 10.87, 42.7], [-8.78, 10.37, 40.7], [-11.43, 8.93, 40.3], [-10.66, 11.09, 38.16], [-7.58, 11.01, 37.83], [-11.11, 9.1, 35.76], [-9.46, 11.71, 35.41], [-7.27, 11.2, 33.11], [-9.96, 9.73, 33.14], [-1.18, 10.98, 43.0], [-3.89, 9.52, 42.7], [-1.59, 9.02, 40.7], [-4.24, 7.59, 40.3], [-3.47, 9.75, 38.16], [-0.39, 9.66, 37.83], [-3.95, 7.75, 35.76], [-2.27, 10.36, 35.34], [-0.13, 9.78, 33.16], [-2.7, 8.27, 33.14]], "relaxed_positions_A": [[-6.3, 10.37, 7.4], [-6.23, 4.96, 7.56], [-4.76, 12.05, 8.25], [-4.67, 3.3, 8.39], [-8.28, 7.64, 8.45], [-6.08, 1.57, 9.39], [-6.87, 9.35, 9.48], [-6.87, 6.02, 9.6], [-8.44, 11.0, 10.31], [-8.4, 4.33, 10.48], [-4.49, 7.92, 12.38], [-4.44, 1.18, 12.67], [-6.0, 6.2, 13.23], [-6.0, 2.86, 13.45], [-6.81, 10.65, 13.5], [-4.6, 4.59, 14.46], [-8.21, 8.92, 14.5], [-8.1, 0.13, 14.72], [-6.64, 7.25, 15.28], [-6.59, 1.86, 15.57], [-6.44, 10.26, 17.37], [-6.39, 4.88, 17.66], [-4.93, 11.99, 18.22], [-4.82, 3.2, 18.44], [-8.43, 7.53, 18.49], [-6.22, 1.47, 19.45], [-7.02, 9.26, 19.49], [-7.03, 5.93, 19.71], [-8.59, 10.94, 20.27], [-8.54, 4.2, 20.56], [-4.49, 7.92, 22.37], [-4.44, 1.18, 22.65], [-6.0, 6.2, 23.21], [-6.0, 2.86, 23.43], [-6.81, 10.65, 23.48], [-4.6, 4.59, 24.44], [-8.21, 8.92, 24.48], [-8.1, 0.13, 24.7], [-6.64, 7.25, 25.27], [-6.59, 1.86, 25.55], [-7.99, 10.5, 27.81], [-6.69, 4.73, 27.96], [-5.68, 11.22, 28.1], [-4.84, 3.49, 28.7], [-10.04, 7.74, 28.93], [-6.98, 1.66, 31.31], [-10.0, 8.03, 31.27], [-6.45, 7.97, 30.62], [-9.36, 11.56, 31.37], [-8.24, 5.05, 31.2], [-1.99, 10.37, 7.4], [-1.93, 4.96, 7.56], [-0.45, 12.05, 8.25], [-0.37, 3.3, 8.39], [-3.98, 7.64, 8.45], [-1.77, 1.57, 9.39], [-2.56, 9.35, 9.48], [-2.56, 6.02, 9.6], [-4.14, 11.0, 10.31], [-4.09, 4.33, 10.48], [-0.18, 7.92, 12.38], [-0.13, 1.18, 12.67], [-1.69, 6.2, 13.23], [-1.7, 2.86, 13.45], [-2.5, 10.65, 13.5], [-0.29, 4.59, 14.46], [-3.91, 8.92, 14.5], [-3.79, 0.13, 14.72], [-2.34, 7.25, 15.28], [-2.28, 1.86, 15.57], [-2.13, 10.26, 17.37], [-2.08, 4.88, 17.66], [-0.63, 11.99, 18.22], [-0.51, 3.2, 18.44], [-4.12, 7.53, 18.49], [-1.91, 1.47, 19.45], [-2.72, 9.26, 19.49], [-2.72, 5.93, 19.71], [-4.29, 10.94, 20.27], [-4.23, 4.2, 20.56], [-0.18, 7.92, 22.37], [-0.13, 1.18, 22.65], [-1.69, 6.2, 23.21], [-1.7, 2.86, 23.43], [-2.5, 10.65, 23.48], [-0.29, 4.59, 24.44], [-3.91, 8.92, 24.48], [-3.79, 0.13, 24.7], [-2.34, 7.25, 25.27], [-2.28, 1.86, 25.55], [-1.94, 11.18, 27.74], [-3.39, 5.24, 28.04], [-0.21, 0.35, 28.52], [-1.28, 4.21, 28.24], [-4.82, 9.24, 27.61], [-3.18, 0.89, 31.31], [-2.65, 9.22, 30.68], [-4.11, 7.22, 30.97], [-5.89, 10.36, 31.03], [-4.67, 3.96, 31.43], [-10.61, 10.37, 7.4], [-10.54, 4.96, 7.56], [-9.07, 12.05, 8.25], [-8.98, 3.3, 8.39], [-12.59, 7.64, 8.45], [-10.39, 1.57, 9.39], [-11.17, 9.35, 9.48], [-11.17, 6.02, 9.6], [-12.75, 11.0, 10.31], [-12.7, 4.33, 10.48], [-8.8, 7.92, 12.38], [-8.74, 1.18, 12.67], [-10.3, 6.2, 13.23], [-10.31, 2.86, 13.45], [-11.11, 10.65, 13.5], [-8.91, 4.59, 14.46], [-12.52, 8.92, 14.5], [-12.4, 0.13, 14.72], [-10.95, 7.25, 15.28], [-10.89, 1.86, 15.57], [-10.75, 10.26, 17.37], [-10.69, 4.88, 17.66], [-9.24, 11.99, 18.22], [-9.12, 3.2, 18.44], [-12.74, 7.53, 18.49], [-10.53, 1.47, 19.45], [-11.33, 9.26, 19.49], [-11.34, 5.93, 19.71], [-12.9, 10.94, 20.27], [-12.85, 4.2, 20.56], [-8.8, 7.92, 22.37], [-8.74, 1.18, 22.65], [-10.3, 6.2, 23.21], [-10.31, 2.86, 23.43], [-11.11, 10.65, 23.48], [-8.91, 4.59, 24.44], [-12.52, 8.92, 24.48], [-12.4, 0.13, 24.7], [-10.95, 7.25, 25.27], [-10.89, 1.86, 25.55], [-11.35, 11.07, 27.86], [-10.28, 4.25, 27.72], [-9.32, 0.07, 28.67], [-8.44, 3.21, 28.72], [-0.22, 6.29, 28.19], [-10.6, 2.57, 31.35], [-0.68, 7.86, 31.26], [-11.15, 5.69, 29.46], [-0.16, 11.56, 31.17], [-1.1, 3.88, 31.11], [-6.91, 9.64, 43.06], [-9.62, 8.18, 42.76], [-7.32, 7.68, 40.76], [-9.98, 6.24, 40.36], [-9.2, 8.4, 38.22], [-6.12, 8.32, 37.89], [-9.62, 6.46, 35.65], [-7.98, 9.03, 35.38], [-5.66, 8.51, 33.19], [-8.16, 7.07, 32.89], [-12.64, 8.29, 43.06], [-2.44, 6.83, 42.76], [-0.13, 6.33, 40.76], [-2.79, 4.9, 40.36], [-2.01, 7.05, 38.22], [-11.85, 6.97, 37.89], [-2.41, 5.1, 35.73], [-0.81, 7.69, 35.52], [-11.51, 7.18, 33.28], [-1.2, 5.76, 32.89], [-5.45, 6.95, 43.06], [-8.16, 5.49, 42.76], [-5.86, 4.98, 40.76], [-8.52, 3.55, 40.36], [-7.74, 5.71, 38.22], [-4.66, 5.62, 37.89], [-8.16, 3.72, 35.72], [-6.58, 6.29, 35.37], [-4.27, 5.83, 33.32], [-6.73, 4.01, 33.01], [-11.18, 5.6, 43.06], [-0.98, 4.14, 42.76], [-11.59, 3.63, 40.76], [-1.33, 2.2, 40.36], [-0.55, 4.36, 38.22], [-10.39, 4.27, 37.89], [-0.97, 2.41, 35.74], [-12.26, 4.99, 35.36], [-9.92, 4.5, 33.21], [-12.54, 2.96, 33.06], [-3.99, 4.25, 43.06], [-6.71, 2.79, 42.76], [-4.4, 2.29, 40.76], [-7.06, 0.86, 40.36], [-6.28, 3.01, 38.22], [-3.2, 2.93, 37.89], [-6.7, 1.07, 35.71], [-5.04, 3.63, 35.49], [-2.8, 3.16, 33.18], [-5.16, 1.37, 33.1], [-9.72, 2.9, 43.06], [-12.43, 1.45, 42.76], [-10.13, 0.94, 40.76], [-12.9, 11.63, 40.36], [-12.01, 1.67, 38.22], [-8.93, 1.58, 37.89], [-12.54, 11.81, 35.73], [-10.82, 2.32, 35.49], [-8.76, 1.73, 33.24], [-11.26, 0.26, 32.96], [-2.53, 1.56, 43.06], [-5.25, 0.1, 42.76], [-3.05, 11.72, 40.76], [-5.71, 10.28, 40.36], [-4.82, 0.32, 38.22], [-1.74, 0.23, 37.89], [-5.34, 10.51, 35.64], [-3.6, 0.97, 35.53], [-1.4, 0.47, 33.24], [-3.96, 10.89, 32.83], [-8.26, 0.21, 43.06], [-11.08, 10.87, 42.76], [-8.78, 10.37, 40.76], [-11.44, 8.94, 40.36], [-10.66, 11.1, 38.22], [-7.58, 11.01, 37.89], [-11.1, 9.13, 35.79], [-9.44, 11.72, 35.49], [-7.23, 11.24, 33.13], [-9.91, 9.81, 33.17], [-1.18, 10.99, 43.06], [-3.9, 9.53, 42.76], [-1.59, 9.02, 40.76], [-4.25, 7.59, 40.36], [-3.47, 9.75, 38.22], [-0.39, 9.66, 37.89], [-3.92, 7.76, 35.85], [-2.28, 10.36, 35.43], [-0.11, 9.8, 33.19], [-2.71, 8.28, 33.23]], "largest_force_eV_per_A": 0.04}, "notes_on_the_results": {"known_limit": "The crystals have begun to react or mix, which the values include, where atoms have lost at least half of their shortest bonds to their own crystal and are bonded to the other: 8 Se of As₂Se₃ (from As to Hf) and 5 As of As₂Se₃ (from Se to Hf). Against measurements of liquid metals on crystals with a gap, this method's works of separation did worse than predicting no change. They are those of ideal, clean faces, and can be many times the measured ones, above all on diamond, SiC and nitrides.", "warnings": ["The interface has rearranged, moving an atom of As in As₂Se₃ by 3.7 Å. The work includes that, and another search could end elsewhere."]}, "run_times": ["structure search with the learned potential PET-MAD and D3 (240 atoms): 709 s on 16 vCPUs (AMD EPYC).", "r²SCAN+rVV10 potentials and edges of a bulk crystal in our DFT code (20 atoms): 7 s on 16 vCPUs (AMD EPYC).", "HSE06 band edges of a bulk crystal in our DFT code (20 atoms): 35 s on 16 vCPUs (AMD EPYC).", "r²SCAN+rVV10 relaxation of a slab in our DFT code (240 atoms): 2,442 s on 60 vCPUs (AMD EPYC).", "r²SCAN+rVV10 single point of a slab in our DFT code (240 atoms): 903 s on 60 vCPUs (AMD EPYC).", "r²SCAN+rVV10 relaxation of a slab in our DFT code, 2 runs (90 to 150 atoms): 335 to 386 s each on 16 vCPUs (AMD EPYC, Intel Xeon).", "r²SCAN+rVV10 single point of a slab in our DFT code, 2 runs (90 to 150 atoms): 277 to 288 s each on 16 vCPUs (AMD EPYC).", "r²SCAN+rVV10 relaxation of a slab in our DFT code, with no result as it stopped with an error, 2 runs: 757 to 771 s each on 16 vCPUs (AMD EPYC)."]}